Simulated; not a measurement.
{"series": "Pairs of Si on a site of Hf with a defect on a site of Hf in polar Hf0.5Zr0.5O2 with its cations ordered, at the charge -1", "what_changes": "the partner", "about": "These values are gathered from the members' own records, and the series may have further members that aren't given here. A pair of members is compared in the methods that have both. The methods disagree on it if two put it in opposite orders, each by more than any stated margin, and it's otherwise too close to tell if one is within that margin. Signs are counted likewise. A percentage is null where the mean size is within the margin. Agreement between methods doesn't show that they're right.", "quantities": [{"quantity": "the relaxation volume with the Fermi level tied to the valence band's edge, in Å³", "methods_and_checks": ["Plane-wave PAW DFT, from supercells' stresses, with each method on its own lattice. Against measurements, and as a share of their mean size, HSE06 missed the volumes of 12 dopants in Si, Ge, GaAs and diamond by 20% on average, the pressure shifts of 16 levels in Si, Ge, GaAs and InP by 19%, and the traceless dipoles of 6 defects in Si and diamond by 26%, with every clear sign right. Most of those levels' shifts are largely the band's own. No other host was checked, and so no oxide or nitride."], "members": [{"member": "Al on a site of Hf", "HSE06": 1.4, "DD-r²SCAN": 1.1, "r²SCAN": 1.6}, {"member": "Ga on a site of Hf", "HSE06": 3.4, "DD-r²SCAN": 2.9, "r²SCAN": 3.5}, {"member": "Ta on a site of Hf", "HSE06": 2.3, "DD-r²SCAN": 2.2, "r²SCAN": 2.2}], "agreement": {"margin": 0.7, "all methods": {"on_each_member's_sign": {"agree": 3, "disagree": 0}, "on_each_pair's_order": {"agree": 1, "disagree": 0, "too_close_to_tell": 2}}, "DD-r²SCAN against HSE06": {"on_each_member's_sign": {"agree": 3, "disagree": 0}, "on_each_pair's_order": {"agree": 2, "disagree": 0, "too_close_to_tell": 1}, "mean_difference": -0.3, "mean_absolute_difference_as_percent_of_the_mean_size": 12.7, "mean_absolute_difference_in_changes_between_members_as_percent_of_their_mean_size": 20.0}, "r²SCAN against HSE06": {"on_each_member's_sign": {"agree": 3, "disagree": 0}, "on_each_pair's_order": {"agree": 2, "disagree": 0, "too_close_to_tell": 1}, "mean_difference": 0.0667, "mean_absolute_difference_as_percent_of_the_mean_size": 5.6, "mean_absolute_difference_in_changes_between_members_as_percent_of_their_mean_size": 15.0}}}]}